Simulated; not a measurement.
{"material": "I4/mcm Co₂B(110) on P6₃mc CdSe(10-10)", "family": "metals on semiconductors and insulators", "design": {"substrate": "CdSe", "film": "Co2B", "fit": 1}, "method": "One abrupt interface between two stoichiometric slabs in vacuum, at 0 K, with the film strained to the substrate. Indices are on the axes of each space group's standard setting. Each crystal was relaxed beforehand in r²SCAN+rVV10 in VASP. The learned potential PET-MAD ranked its faces and endings, and with D3 chose the arrangement, and but for magnetic metals and some other magnets set the film's thinning and inner displacements and each slab's far face, which DFT holds as they are. r²SCAN+rVV10 in our DFT code (PAW, 480 eV, dipole correction) relaxed up to 6 Å on each side of the interface, and the same atoms of each slab alone, for up to three pairs of endings. The values are those of the pair with the highest work of separation less the cost of its two cuts, which is the potential's less what the bare slabs gain in DFT. Band edges are those of the unstrained bulk crystals in HSE06, plus any spin–orbit shift from r²SCAN in VASP, lined up by the atoms' potentials in each slab's middle, and followed to the interface along any field there.", "check_against_measurements": {"summary": "The barriers were compared with published measurements on 249 pairs, whatever face was measured and with a pair's two barriers related by its measured gap, and were 0.45 eV off for electrons and 0.53 for holes (root mean square), with the largest misses on wide gaps. Their differences between two substrates under one metal beat predicting none, though for electrons only narrowly without the gaps of over 5 eV, but those between two metals on one substrate didn't: they were 0.44 eV off against 0.38, though 70% of those measured at 0.2 eV or more had the right sign. The works were compared with those of 62 pairs, mostly from liquid drops on ceramics or glass and then raised by 28% (the median by which the solid metals' calculated surface energies exceed their liquids' measured surface tensions), and were 0.76 J/m² too high on average, most of all on nitrides, SiC and diamond, and their differences were worse than predicting none (1.04 against 0.54 J/m²). The dipole is unchecked. Where two metals' barriers were calculated to differ by 0.65 eV or more, the measured difference was typically a third of that, so a ranking of metals is the calculation's, and may not hold in real contacts. The 25 electron barriers that were calculated at 0.6 eV or less, with 1.5 eV or more for holes, were 0.5 eV too low on average. About a fifth of the library was added after this comparison: most of its magnets, ordered alloys and semimetals, every crystal of over 24 atoms, and those with Pr, Nd or a noble gas. Eleven electron barriers with those metals, seven of them Cr's, were then 0.77 eV off, or 0.43 without Cr on BN, which was 2.2 eV too low. Three more were stopped unfinished.", "properties": {"electron barrier": {"bar": "missed, with an error in a change of substrate of 0.63 eV, against a bar of 0.40 and 1.31 for predicting no change", "least_change_taken_as_resolved": "0.65 eV"}, "hole barrier": {"bar": "missed, with an error in a change of substrate of 0.80 eV, against a bar of 0.40 and 1.71 for predicting no change", "least_change_taken_as_resolved": "0.8 eV"}}, "failed": {"a barrier's change between two metals on one substrate": "an error of 0.44 eV, against a bar of 0.40 and 0.38 for predicting no change", "work of separation": "an error in a change of 1.04 J/m², against a bar of 0.45 and 0.54 for predicting no change"}}, "known_limit": "Against measurements of liquid metals on crystals with a gap, this method's works of separation did worse than predicting no change. They are those of ideal, clean faces, and can be many times the measured ones, above all on diamond, SiC and nitrides.", "warnings": ["Nothing tests how far the two crystals would react in time, or whether this interface could be grown. Other faces, endings or oxygen contents can give very different values."], "caution": "Some of these results are doubtful; see the notes after them.", "substrate": {"formula": "CdSe", "space_group": "P6_3mc", "lattice_lengths_A": [4.328, 4.328, 7.049], "face": "(10-10)", "cells_in_the_ending": 1, "outer_planes_before_relaxing": "CdSe, CdSe at 1.2 Å", "on_the_relaxed_bare_face": "each element's outermost atom lies at a depth of 0.0 Å for Se and 0.8 Å for Cd", "hse06_gap_eV": 1.46, "r2scan_rvv10_gap_without_spin_orbit_coupling_eV": 1.08, "spin_orbit_coupling_included": true, "bare_ionisation_energy_eV": 6.22, "bare_electron_affinity_eV": 4.77}, "film": {"formula": "Co2B", "space_group": "I4/mcm", "lattice_lengths_A": [4.914, 4.914, 4.244], "face": "(110)", "cells_in_the_ending": 1, "outer_planes_before_relaxing": "Co₂, Co at 1.2 Å, B₂ at 1.7 Å, Co at 2.3 Å", "on_the_relaxed_bare_face": "each element's outermost atom lies at a depth of 0.0 Å for Co and 1.6 Å for B", "note": "The lattice lengths are the unstrained crystal's, and the bare levels the strained film's.", "bare_work_function_eV": 4.7}, "fit": "2 cells of Co₂B(110) on 1 of CdSe(10-10), with [001] along [1-210], in 30.5 Å² and 72 atoms; the film is strained by +2.0% and +1.4% in the plane and −1.9% along its normal", "values": {"electron_barrier_eV": 0.14, "hole_barrier_eV": 1.32, "work_of_separation_J_per_m2": 1.99, "shortest_distance_across_A": 2.34, "interface_dipole_eV": -0.2}, "standard_errors": {"electron_barrier_eV": 0.2, "hole_barrier_eV": 0.2, "interface_dipole_eV": 0.2}, "definitions": {"electron_barrier_eV": "The substrate's conduction edge less the Fermi level.", "hole_barrier_eV": "The Fermi level less the substrate's valence edge.", "work_of_separation_J_per_m2": "The energy to part the interface into two relaxed slabs, with the film still strained.", "shortest_distance_across_A": "The shortest distance between an atom of the substrate and one of the film.", "interface_dipole_eV": "How far joining raises the film's levels against the substrate's, from where a common vacuum level puts them.", "standard_errors": "Rough allowances for tied endings, a field in a slab, charge in r²SCAN's bands or a semimetal's gap on the k-mesh. They aren't statistical, and leave out the method's own error."}, "search": ["the learned potential PET-MAD, with D3's dispersion, relaxed 32 placings of 2 pairs of endings, and has a work of separation of 2.11 J/m² for this one", "CdSe ends, before relaxing and in one cell of its face, in CdSe, CdSe at 1.2 Å", "Co₂B ends, before relaxing and in one cell of its face, in Co₂, Co at 1.2 Å, B₂ at 1.7 Å, Co at 2.3 Å", "the potential has no spin, and was given Ni in place of Co", "in the search, ferromagnetic Co₂B kept its bulk's structure throughout"], "other_endings": ["in the same DFT with Co₂B ending in Co, B₂ at 0.6 Å, Co at 1.1 Å, Co₂ at 2.3 Å, which ranks 0.58 J/m² behind: electron barrier 0.32 eV, hole barrier 1.14 eV, dipole −0.57 eV and work of separation 1.46 J/m², with a bare work function of 4.52 eV for Co₂B and Co–Se nearest across (its joined cell's furthest atom, of Se, moved 0.47 Å)"], "bonding": "shortest distance across 2.34 Å (Co–Se, the film's atom first); contacts within 1.17 times their covalent radii and 0.7 Å of both atoms' shortest: Co–Se 6.6 per nm² at 2.34–2.39 Å, Co–Cd 22.9 per nm² at 2.65–2.97 Å", "structure": {"cell_A": [[4.328, 0.0, 0.0], [0.0, 7.049, 0.0], [0.0, 0.0, 48.0]], "symbols": "Cd Se Cd Se Cd Se Cd Se Cd Se Cd Se Cd Se Cd Se Cd Se Cd Se Cd Se Cd Se Co B B Co Co Co Co B B Co Co Co Co B B Co Co Co Co B B Co Co Co Co B B Co Co Co Co B B Co Co Co Co B B Co Co Co Co B B Co Co Co", "substrate_atoms": 24, "positions_from_the_learned_potential_A": [[2.17, 6.54, 7.6], [2.16, 4.15, 6.76], [0.0, 3.52, 8.11], [0.0, 0.8, 8.23], [0.0, 7.0, 10.75], [4.33, 4.35, 10.66], [2.16, 3.52, 11.94], [2.16, 0.87, 11.94], [2.16, 7.05, 14.44], [2.16, 4.39, 14.44], [0.0, 3.52, 15.69], [0.0, 0.87, 15.69], [4.33, 7.05, 18.19], [4.33, 4.39, 18.19], [2.16, 3.52, 19.44], [2.16, 0.87, 19.44], [2.16, 7.05, 21.94], [2.16, 4.39, 21.94], [0.0, 3.5, 23.16], [4.33, 0.86, 23.16], [4.32, 6.99, 25.62], [4.31, 4.35, 25.7], [2.15, 4.31, 27.27], [2.15, 0.9, 26.77], [4.31, 0.85, 41.24], [1.06, 2.61, 40.68], [3.22, 2.61, 40.68], [4.31, 4.37, 40.13], [4.31, 6.71, 38.98], [4.31, 2.04, 38.98], [4.31, 4.37, 37.83], [3.22, 2.61, 37.27], [1.06, 2.61, 37.27], [4.31, 0.85, 36.72], [4.31, 3.19, 35.57], [4.31, 5.56, 35.57], [4.31, 0.85, 34.42], [1.06, 2.61, 33.86], [3.22, 2.61, 33.86], [4.31, 4.37, 33.31], [4.31, 6.71, 32.16], [4.31, 2.04, 32.16], [4.31, 4.37, 31.01], [3.22, 2.61, 30.46], [1.06, 2.61, 30.46], [4.31, 0.85, 29.9], [4.31, 3.19, 28.75], [4.31, 5.56, 28.75], [2.14, 4.37, 41.24], [3.22, 6.14, 40.68], [1.06, 6.14, 40.68], [2.14, 0.85, 40.13], [2.14, 3.19, 38.98], [2.14, 5.56, 38.98], [2.14, 0.85, 37.83], [1.06, 6.14, 37.27], [3.22, 6.14, 37.27], [2.14, 4.37, 36.72], [2.14, 6.71, 35.57], [2.14, 2.04, 35.57], [2.14, 4.37, 34.42], [3.22, 6.14, 33.86], [1.06, 6.14, 33.86], [2.14, 0.85, 33.31], [2.14, 3.19, 32.16], [2.14, 5.56, 32.16], [2.14, 0.85, 31.01], [1.06, 6.14, 30.46], [3.22, 6.14, 30.46], [2.14, 4.37, 29.9], [2.14, 6.71, 28.75], [2.14, 2.04, 28.75]], "relaxed_positions_A": [[2.17, 6.54, 7.6], [2.16, 4.15, 6.76], [0.0, 3.52, 8.11], [0.0, 0.8, 8.23], [0.0, 7.0, 10.75], [4.33, 4.35, 10.66], [2.16, 3.52, 11.94], [2.16, 0.87, 11.94], [2.16, 7.05, 14.44], [2.16, 4.39, 14.44], [0.0, 3.52, 15.69], [0.0, 0.87, 15.69], [4.33, 7.05, 18.19], [4.33, 4.39, 18.19], [2.16, 3.52, 19.44], [2.16, 0.87, 19.44], [2.16, 7.05, 21.94], [2.16, 4.39, 21.94], [0.0, 3.5, 23.15], [4.33, 0.87, 23.13], [4.32, 7.02, 25.61], [4.31, 4.37, 25.66], [2.15, 4.26, 27.24], [2.15, 0.92, 26.77], [4.31, 0.86, 41.26], [1.06, 2.62, 40.7], [3.22, 2.62, 40.7], [4.31, 4.38, 40.15], [4.31, 6.72, 39.0], [4.31, 2.04, 39.0], [4.31, 4.38, 37.85], [3.22, 2.62, 37.3], [1.06, 2.62, 37.3], [4.31, 0.86, 36.74], [4.31, 3.19, 35.59], [4.31, 5.57, 35.59], [4.31, 0.86, 34.44], [1.06, 2.62, 33.89], [3.22, 2.62, 33.89], [4.31, 4.38, 33.35], [4.31, 6.7, 32.17], [4.31, 2.06, 32.16], [4.31, 4.37, 31.02], [3.2, 2.61, 30.45], [1.08, 2.61, 30.45], [4.31, 0.86, 29.89], [4.31, 3.19, 28.76], [4.31, 5.53, 28.82], [2.14, 4.38, 41.26], [3.22, 6.14, 40.7], [1.06, 6.14, 40.7], [2.14, 0.86, 40.15], [2.14, 3.19, 39.0], [2.14, 5.57, 39.0], [2.14, 0.86, 37.85], [1.06, 6.14, 37.3], [3.22, 6.14, 37.3], [2.14, 4.38, 36.74], [2.14, 6.72, 35.59], [2.14, 2.04, 35.59], [2.14, 4.38, 34.44], [3.22, 6.14, 33.89], [1.06, 6.14, 33.89], [2.14, 0.85, 33.34], [2.14, 3.18, 32.17], [2.14, 5.58, 32.16], [2.14, 0.85, 31.01], [1.05, 6.15, 30.45], [3.23, 6.15, 30.45], [2.14, 4.39, 29.88], [2.14, 6.68, 28.79], [2.14, 2.02, 28.84]], "largest_force_eV_per_A": 0.049}, "notes_on_the_results": {"warnings": ["The Fermi level has reached r²SCAN's own conduction band, whose carriers hold it back, so the barriers are less sure. The edges are read just behind the relaxed atoms."]}, "run_times": ["structure search with the learned potential PET-MAD and D3 (72 atoms): 130 s on 16 vCPUs (AMD EPYC).", "r²SCAN+rVV10 potentials and edges of a bulk crystal in our DFT code (4 atoms): 6 s on 16 vCPUs (AMD EPYC).", "HSE06 band edges of a bulk crystal in our DFT code (4 atoms): 26 s on 16 vCPUs (Intel Xeon).", "r²SCAN+rVV10 relaxation of a slab in our DFT code, 5 runs (24 to 72 atoms): 16 to 608 s each on 16 vCPUs (AMD EPYC).", "r²SCAN+rVV10 single point of a slab in our DFT code, 5 runs (24 to 72 atoms): 72 to 782 s each on 16 vCPUs (AMD EPYC, Intel Xeon)."]}